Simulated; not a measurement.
{"series": "Adsorption of HNMe2 on hydroxylated HfO₂, beyond DFT", "what_changes": "its form and face", "about": "These values are gathered from the members' own records, and the series may have further members that aren't given here. A pair of members is compared in the methods that have both. The methods disagree on it if two put it in opposite orders, each by more than any stated margin, and it's otherwise too close to tell if one is within that margin. Signs are counted likewise. A percentage is null where the mean size is within the margin. Agreement between methods doesn't show that they're right.", "quantities": [{"quantity": "adsorption energy, in eV", "methods_and_checks": ["Plane-wave PAW DFT, with one adsorbate in a periodic slab's cell. A learned potential proposed the poses, r²SCAN+rVV10 relaxed the best, and the other functionals took its lowest structure, which they relaxed again on metals and left as it was elsewhere, so another form may be lower in them. Each value is for the lowest structure found in which the adsorbate stays whole, counted from the clean slab and the free adsorbate, and is negative for binding. A member that reacted in every start, or in effect in its lowest structure, is missing. Reactions weren't searched for and no barrier was calculated, so a member with no remark on a lower product may be only metastable too. Members can also differ in their cell, as each one's coverage shows, and unlike surfaces in their slab's thickness and in how fully they're ended. The methods beyond DFT are single points on r²SCAN+rVV10's structures. The RPA takes the whole slab and PBEsol's orbitals, and rSE adds renormalised single excitations. A CCSD(T)-corrected value is RPA+rSE's on the slab, or failing that r²SCAN+rVV10's, plus CCSD(T)'s difference from it on a capped cluster."], "members": [{"member": "hydroxylated monoclinic HfO₂(-111), with 2.3 terminal OH and 2.3 bridging OH per nm²", "note": "0.8 per nm²; N bonded to the surface's Hf at 2.43 Å, hydrogen-bonded; in r²SCAN+rVV10 its class is unchecked against measurements; in RPA+rSE its class is unchecked against measurements", "RPA+rSE": -1.59, "RPA": -1.43, "r²SCAN+rVV10": -1.53, "rev-vdW-DF2": -1.35, "RPBE-D3": -1.34, "HSE06-D3": -1.54, "ωB97M-V": -1.59}, {"member": "amorphous HfO₂ with 6.7 OH per nm²", "note": "0.8 per nm²; N bonded to the surface's Hf at 2.43 Å, reaching below the outermost atoms; in r²SCAN+rVV10 its class is unchecked against measurements; in RPA+rSE its class is unchecked against measurements", "RPA+rSE": -1.39, "RPA": -1.2, "r²SCAN+rVV10": -1.36, "rev-vdW-DF2": -1.18, "RPBE-D3": -1.2, "HSE06-D3": -1.36, "ωB97M-V": -1.42}], "agreement": {"margin": 0.05, "all methods": {"on_each_member's_sign": {"agree": 2, "disagree": 0}, "on_each_pair's_order": {"agree": 1, "disagree": 0}}, "RPA against RPA+rSE": {"on_each_member's_sign": {"agree": 2, "disagree": 0}, "on_each_pair's_order": {"agree": 1, "disagree": 0}, "mean_difference": 0.175, "mean_absolute_difference_as_percent_of_the_mean_size": 11.7, "mean_absolute_difference_in_changes_between_members_as_percent_of_their_mean_size": 15.0}, "r²SCAN+rVV10 against RPA+rSE": {"on_each_member's_sign": {"agree": 2, "disagree": 0}, "on_each_pair's_order": {"agree": 1, "disagree": 0}, "mean_difference": 0.045, "mean_absolute_difference_as_percent_of_the_mean_size": 3.0, "mean_absolute_difference_in_changes_between_members_as_percent_of_their_mean_size": 15.0}, "rev-vdW-DF2 against RPA+rSE": {"on_each_member's_sign": {"agree": 2, "disagree": 0}, "on_each_pair's_order": {"agree": 1, "disagree": 0}, "mean_difference": 0.225, "mean_absolute_difference_as_percent_of_the_mean_size": 15.1, "mean_absolute_difference_in_changes_between_members_as_percent_of_their_mean_size": 15.0}, "RPBE-D3 against RPA+rSE": {"on_each_member's_sign": {"agree": 2, "disagree": 0}, "on_each_pair's_order": {"agree": 1, "disagree": 0}, "mean_difference": 0.22, "mean_absolute_difference_as_percent_of_the_mean_size": 14.8, "mean_absolute_difference_in_changes_between_members_as_percent_of_their_mean_size": 30.0}, "HSE06-D3 against RPA+rSE": {"on_each_member's_sign": {"agree": 2, "disagree": 0}, "on_each_pair's_order": {"agree": 1, "disagree": 0}, "mean_difference": 0.04, "mean_absolute_difference_as_percent_of_the_mean_size": 2.7, "mean_absolute_difference_in_changes_between_members_as_percent_of_their_mean_size": 10.0}, "ωB97M-V against RPA+rSE": {"on_each_member's_sign": {"agree": 2, "disagree": 0}, "on_each_pair's_order": {"agree": 1, "disagree": 0}, "mean_difference": -0.015, "mean_absolute_difference_as_percent_of_the_mean_size": 1.0, "mean_absolute_difference_in_changes_between_members_as_percent_of_their_mean_size": 15.0}}}]}